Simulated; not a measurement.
{"material": "R-3m Cs₂O(0001) on P-3m1 Ge₂Sb₂Te₅(0001)", "family": "junctions of semiconductors and insulators", "design": {"substrate": "Ge2Sb2Te5", "film": "Cs2O", "fit": 1}, "method": "One abrupt interface between two stoichiometric slabs in vacuum, at 0 K, with the film strained to the substrate. Indices are on the axes of each space group's standard setting. Each crystal was relaxed beforehand in r²SCAN+rVV10 in VASP. The learned potential PET-MAD ranked its faces and endings, and with D3 chose the arrangement, and but for magnetic metals and some other magnets set the film's thinning and inner displacements and each slab's far face, which DFT holds as they are. r²SCAN+rVV10 in our DFT code (PAW, 480 eV, dipole correction) relaxed up to 6 Å on each side of the interface, and the same atoms of each slab alone, for up to three pairs of endings. The values are those of the pair with the highest work of separation less the cost of its two cuts, which is the potential's less what the bare slabs gain in DFT. Band edges are those of the unstrained bulk crystals in HSE06, plus any spin–orbit shift from r²SCAN in VASP, lined up by the atoms' potentials in each slab's middle, and followed to the interface along any field there.", "check_against_measurements": {"summary": "The valence offsets were compared with published measurements on 103 pairs, whatever face was measured, and the conduction offsets on 40, many of them derived from measured gaps. They were 0.91 and 0.93 eV off (root mean square). Half of the valence offsets were within 0.38 eV, but 19 missed by over 1 eV, and the worst by 3.9 eV. Sorted afterwards, those with a face that is said to be made neutral by a partly filled plane, or with a warning of a field, did no better than predicting no change, and those with a gap of over 6 eV were about 1.2 eV off. The work and the dipole are unchecked. About a fifth of the library was added after this comparison: most of its magnets, ordered alloys and semimetals, every crystal of over 24 atoms, and those with Pr, Nd or a noble gas.", "properties": {"valence offset": {"bar": "missed, with a mean error in a change of 0.92 eV, against a bar of 0.35 and 1.76 for predicting no change", "least_change_taken_as_resolved": "0.95 eV"}, "conduction offset": {"bar": "missed, with a mean error in a change of 0.70 eV, against a bar of 0.35 and 1.42 for predicting no change", "least_change_taken_as_resolved": "0.95 eV"}}}, "known_limit": "Our DFT code often warns that a k-mesh, which is shifted off Γ, lacks the crystal's symmetry. For 107 bulk crystals with that warning, the HSE06 gaps were within 0.1 eV of VASP's. Its effect on the slabs is untested.", "warnings": ["Spin–orbit coupling may close or invert Ge₂Sb₂Te₅'s gap, which these edges don't allow for, so they may be out by a few tenths of an eV.", "Ge₂Sb₂Te₅ is a small ordered cell, which stands for a crystal whose mixed atoms are usually disordered. Its gap and band edges may differ from a random one's by a few tenths of an eV.", "Nothing tests how far the two crystals would react in time, or whether this interface could be grown. Other faces, endings or oxygen contents can give very different values."], "caution": "Some of these results are doubtful; see the notes after them.", "substrate": {"formula": "Ge2Sb2Te5", "space_group": "P-3m1", "lattice_lengths_A": [4.243, 4.243, 17.33], "face": "(0001)", "cells_in_the_ending": 1, "outer_planes_before_relaxing": "Te, Sb at 1.7 Å", "on_the_relaxed_bare_face": "each element's outermost atom lies at a depth of 0.0 Å for Te, 1.7 Å for Sb and 5.4 Å for Ge", "hse06_gap_eV": 0.33, "r2scan_rvv10_gap_without_spin_orbit_coupling_eV": 0.37, "spin_orbit_coupling_included": true, "bare_ionisation_energy_eV": 4.68, "bare_electron_affinity_eV": 4.35}, "film": {"formula": "Cs2O", "space_group": "R-3m", "lattice_lengths_A": [4.155, 4.155, 19.272], "face": "(0001)", "cells_in_the_ending": 1, "outer_planes_before_relaxing": "Cs, O at 1.5 Å", "on_the_relaxed_bare_face": "each element's outermost atom lies at a depth of 0.0 Å for Cs and 1.5 Å for O", "note": "The lattice lengths are the unstrained crystal's, and the bare levels the strained film's.", "hse06_gap_eV": 2.27, "r2scan_rvv10_gap_without_spin_orbit_coupling_eV": 1.58, "spin_orbit_coupling_included": true, "bare_ionisation_energy_eV": 2.23, "bare_electron_affinity_eV": -0.04}, "fit": "1 cell of Cs₂O(0001) on 1 of Ge₂Sb₂Te₅(0001), with [2-1-10] along [11-20], in 15.6 Å² and 27 atoms; the film is strained by +2.1% and +2.1% in the plane and −2.9% along its normal", "values": {"valence_offset_eV": -0.07, "conduction_offset_eV": 1.87, "work_of_separation_J_per_m2": 0.44, "shortest_distance_across_A": 4.07, "interface_dipole_eV": -2.52, "alignment": "between types I and II, as the two valence edges are nearly level"}, "standard_errors": {"valence_offset_eV": 0.2, "conduction_offset_eV": 0.2, "interface_dipole_eV": 0.2}, "definitions": {"valence_offset_eV": "The film's valence edge less the substrate's.", "conduction_offset_eV": "The film's conduction edge less the substrate's.", "work_of_separation_J_per_m2": "The energy to part the interface into two relaxed slabs, with the film still strained.", "shortest_distance_across_A": "The shortest distance between an atom of the substrate and one of the film.", "interface_dipole_eV": "How far joining raises the film's levels against the substrate's, from where a common vacuum level puts them.", "standard_errors": "Rough allowances for tied endings, a field in a slab, charge in r²SCAN's bands or a semimetal's gap on the k-mesh. They aren't statistical, and leave out the method's own error."}, "search": ["the learned potential PET-MAD, with D3's dispersion, relaxed 32 placings, and has a work of separation of 0.59 J/m² for this one", "Ge₂Sb₂Te₅ ends, before relaxing and in one cell of its face, in Te, Sb at 1.7 Å", "Cs₂O ends, before relaxing and in one cell of its face, in Cs, O at 1.5 Å"], "other_endings": [], "bonding": "shortest distance across 4.07 Å (Cs–Te, the film's atom first); contacts within 1.17 times their covalent radii and 0.7 Å of both atoms' shortest: Cs–Te 19.2 per nm² at 4.07–4.09 Å", "structure": {"cell_A": [[4.243, 0.0, 0.0], [-2.122, 3.675, 0.0], [0.0, 0.0, 64.0]], "symbols": "Te Sb Te Ge Te Ge Te Sb Te Te Sb Te Ge Te Ge Te Sb Te Cs O Cs Cs O Cs Cs O Cs", "substrate_atoms": 18, "positions_from_the_learned_potential_A": [[2.12, 1.23, 7.01], [0.01, 0.0, 8.71], [0.0, 2.45, 10.73], [2.12, 1.22, 12.39], [0.0, 0.0, 14.11], [0.0, 2.45, 15.83], [2.12, 1.22, 17.49], [0.0, 0.0, 19.52], [0.0, 2.45, 21.22], [2.12, 1.22, 24.33], [0.0, 0.0, 26.03], [0.0, 2.45, 28.06], [2.12, 1.22, 29.72], [0.0, 0.0, 31.44], [0.0, 2.45, 33.16], [2.12, 1.23, 34.84], [2.12, 3.67, 36.82], [-0.01, 2.45, 38.55], [0.01, 2.47, 56.99], [0.0, 0.02, 55.47], [2.14, 1.25, 54.04], [0.01, 0.02, 50.83], [2.14, 1.24, 49.35], [0.01, 2.46, 47.87], [2.15, 1.24, 44.79], [0.0, 2.47, 43.47], [2.12, 3.67, 41.83]], "relaxed_positions_A": [[2.12, 1.23, 7.01], [0.01, 0.0, 8.71], [0.0, 2.45, 10.73], [2.12, 1.22, 12.39], [0.0, 0.0, 14.11], [0.0, 2.45, 15.83], [2.12, 1.22, 17.49], [0.0, 0.0, 19.52], [0.0, 2.45, 21.22], [2.12, 1.22, 24.33], [0.0, 0.0, 26.03], [0.0, 2.45, 28.06], [2.12, 1.22, 29.72], [0.0, 0.0, 31.44], [0.0, 2.45, 33.16], [2.14, 1.21, 34.85], [2.11, 3.68, 36.83], [0.03, 2.44, 38.56], [0.01, 2.46, 57.13], [0.0, 0.01, 55.61], [2.14, 1.24, 54.18], [0.01, 0.01, 50.96], [2.14, 1.23, 49.48], [0.01, 2.46, 48.01], [2.14, 1.23, 44.78], [0.02, 2.46, 43.4], [2.14, 3.68, 41.82]], "largest_force_eV_per_A": 0.012}, "notes_on_the_results": {"warnings": ["The slab of Cs₂O carries a field, by which its levels are put 0.15 eV higher at the interface than in its middle. The values are less sure for that.", "Alone, the slab of Cs₂O has states deep in its gap, as a face that isn't fully reconstructed does. Its bare levels, the dipole and the work may therefore be far from a real surface's, and so may the line-up where the crystals hardly bond.", "In r²SCAN's narrower gaps the two crystals' bands overlap, so charge that passes between them may make the offsets too small."]}, "run_times": ["structure search with the learned potential PET-MAD and D3 (27 atoms): 91 s on 16 vCPUs (AMD EPYC).", "r²SCAN+rVV10 potentials and edges of a bulk crystal in our DFT code, 2 runs (3 to 9 atoms): 3 to 9 s each on 16 vCPUs (AMD EPYC).", "HSE06 band edges of a bulk crystal in our DFT code, 2 runs (3 to 9 atoms): 13 to 17 s each on 16 vCPUs (AMD EPYC, Intel Xeon).", "r²SCAN+rVV10 relaxation of a slab in our DFT code, 3 runs (9 to 27 atoms): 30 to 132 s each on 16 vCPUs (Intel Xeon).", "r²SCAN+rVV10 single point of a slab in our DFT code, 3 runs (9 to 27 atoms): 8 to 85 s each on 16 vCPUs (Intel Xeon)."]}